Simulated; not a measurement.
{"property": "migration barrier, by several methods", "host": "SrTiO3", "host_structure": "tetragonal", "defect": "vacancy of Sr", "charge": -2, "unpaired_electrons": 0, "definition": "One hop of an atom of Sr into the fully charged vacancy, over the second shortest distance between two sites of that element (in r²SCAN's perfect crystal, 3.91 Å), counted from the lower of its two ends. It had one elastic band, and no other path or form was sought, so it needn't be the barrier to long-range diffusion. That charge needn't be the stable one. This hop runs at 0° to the c axis, which lies along z.", "in_every_method": "The structures are r²SCAN's, in fixed supercells on the host's r²SCAN lattice, and the other methods' values are at those. A method shares the doubts of those that it builds on. There is no zero-point, thermal or spin–orbit term, and the two functionals have no added dispersion term. The supercells have no spin polarisation. A charged cell has a uniform background, and no correction, which would nearly cancel in a barrier.", "check_against_measurements": "The measured barriers were in cubic halides, LiH, MgO and SrTiO₃, and all but one were under 1 eV, so they say little of other oxides, nitrides or higher charges, whose errors may be several times as large.", "methods": [{"method": "r²SCAN", "program": "dft", "how": "Plane-wave PAW DFT at 520 eV, in 270 sites. The structures were relaxed with one mean-value k-point, and the value is from single points with 2×2×2 k-points.", "known_error": "It missed 18 measured barriers of vacancies in simple salts and oxides by 0.10 eV on average (at worst 0.34 too low).", "doubts": ["Some of these results are doubtful; see the notes after them."], "barrier_eV": 4.08, "energies_of_the_band's_images_as_relaxed_eV": [0.0, 0.01, 1.51, 4.08, 2.33, 0.49, 0.0], "notes_on_the_results": {"doubts": ["In 80 sites r²SCAN's value is 4.28 eV, so it may not be converged with the cell's size."]}}, {"method": "HSE06", "program": "dft", "how": "r²SCAN's value, plus the change from r²SCAN to HSE06 in self-consistent single points, in 80 sites at 520 eV with 2×2×2 k-points.", "known_error": "It missed 18 measured barriers of vacancies in simple salts and oxides by 0.12 eV on average (at worst 0.38 too low).", "doubts": ["Some of these results are doubtful; see the notes after them."], "barrier_eV": 3.88, "notes_on_the_results": {"doubts": ["r²SCAN's value in the smaller cell, where this and the later corrections are taken, differs from the larger cell's by 0.20 eV."]}}, {"method": "RPA+ on r²SCAN's orbitals", "program": "dft", "how": "r²SCAN's value, plus the change from r²SCAN to exact exchange with random-phase correlation and a local short-range correction, evaluated once on r²SCAN's orbitals. That is for the whole cell of 80 sites at 500 eV, without the cores' correlation, at the one k-point (½, ½, 0).", "known_error": "It missed 18 measured barriers of vacancies in simple salts and oxides by 0.09 eV on average (at worst 0.33 too low). Another k-point moved its change by up to 0.24 eV in a test with a small gap, and by 0.03 or less in four others.", "barrier_eV": 4.17, "each_run_with_its_scf": ["14.8 minutes on 32 vCPUs, with 20 GiB", "17.4 minutes on 32 vCPUs, with 20 GiB"]}, {"method": "RPA+ on HSE06's orbitals", "program": "dft", "how": "HSE06's value, plus the change from HSE06 to exact exchange with random-phase correlation and a local short-range correction, evaluated once on HSE06's orbitals. That is for the whole cell of 80 sites at 500 eV, without the cores' correlation, at the one k-point (½, ½, 0).", "known_error": "It missed 18 measured barriers of vacancies in simple salts and oxides by 0.09 eV on average (at worst 0.34 too low). Other k-points moved its change by up to 0.05 eV in five hops in Si and Ge.", "barrier_eV": 4.22, "each_run_with_its_scf": ["18.3 minutes on 32 vCPUs, with 27 GiB", "18.5 minutes on 32 vCPUs, with 28 GiB"]}, {"method": "CCSD(T) embedded in RPA+", "program": "dft", "how": "The value in RPA+ on HSE06's orbitals, plus the change when coupled cluster with singles, doubles and perturbative triples replaces it for a region around the defect, in the same cell and at the same k-point. It keeps about 8 to 11 virtual natural orbitals for each occupied one, with an MP2 correction for more. The rest of the crystal stays in RPA+.", "known_error": "It missed 18 measured barriers of vacancies in simple salts and oxides by 0.09 eV on average (at worst 0.34 too low). A larger region or more virtual orbitals moved it by up to 0.03 eV in five simple closed-shell hops.", "why_null": "It wasn't run, since a region of whole shells, with all the nearest neighbours of the atoms that change, would have over about 48 occupied orbitals, the limit that was set for these machines' memory.", "barrier_eV": null}], "structures": {"about": "r²SCAN's places in the smaller cell, in Å, of the atoms near the change, at the minimum and then at the saddle, where like atoms are paired by nearness.", "unit_cell_ang": [[-5.518, 0.0, 0.0], [0.0, 5.518, 0.0], [2.759, -2.759, -3.914]], "supercell_ang": [[-11.036, 0.0, 0.0], [0.0, 11.036, 0.0], [5.518, -5.518, -7.827]], "atoms": ["Sr 0.00 0.00 0.00 → 0.13 -0.05 -2.02", "O 1.52 -1.52 -1.88 → 1.64 -1.70 -2.01", "O 1.37 1.31 -1.93 → 1.56 1.69 -2.10", "O -1.32 -1.37 -1.94 → -1.61 -1.52 -1.90", "O -1.48 1.47 -2.02 → -1.56 1.50 -1.99", "O 1.34 -1.35 1.82 → 1.41 -1.43 2.08", "O -2.67 0.02 -0.04 → -2.90 0.08 0.00", "O -0.03 2.67 -0.04 → 0.07 2.71 0.00", "O -1.27 1.26 1.99 → -1.41 1.40 2.01", "O 1.49 1.41 1.91 → 1.40 1.40 2.15", "O -1.42 -1.50 1.92 → -1.40 -1.42 1.88", "O -0.03 -2.85 -0.05 → 0.10 -2.87 -0.02", "O 2.86 0.01 -0.05 → 2.58 0.05 -0.04", "Ti 2.70 0.01 -1.96 → 3.03 -0.07 -1.99", "Ti -0.01 -2.70 -1.96 → 0.09 -2.99 -2.04", "Ti -0.02 2.73 -1.96 → 0.07 2.90 -2.05", "Ti -2.73 0.02 -1.96 → -2.83 -0.04 -2.04"]}, "run_times": ["r²SCAN relaxation of the crystal, in the DFT code (10 atoms): 13 s on 16 vCPUs (AMD EPYC).", "r²SCAN relaxation, in the DFT code, 4 runs (79 to 269 atoms): 24 to 275 s each on 16 vCPUs (AMD EPYC).", "r²SCAN elastic band, in the DFT code, 2 runs (79 to 269 atoms): 99 to 505 s each on 32 vCPUs (AMD EPYC).", "r²SCAN single point, in the DFT code, 4 runs (79 to 269 atoms): 20 to 265 s each on 16 vCPUs (AMD EPYC).", "HSE06 single point, in the DFT code, 2 runs (79 atoms): 91 to 94 s each on 16 vCPUs (AMD EPYC).", "RPA+ single point on r²SCAN's orbitals, in the DFT code, 2 runs (79 atoms): 890 to 1,048 s each on 32 vCPUs (AMD EPYC).", "RPA+ single point on HSE06's orbitals, in the DFT code, 2 runs (79 atoms): 1,100 to 1,111 s each on 32 vCPUs (AMD EPYC)."]}